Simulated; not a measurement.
{"material": "R-3m LaCuO₂(01-12) on C2/m HgCdO₂(11-1)", "family": "junctions of semiconductors and insulators", "design": {"substrate": "HgCdO2", "film": "LaCuO2", "fit": 1}, "method": "One abrupt interface between two stoichiometric slabs in vacuum, at 0 K, with the film strained to the substrate. Indices are on the axes of each space group's standard setting. Each crystal was relaxed beforehand in r²SCAN+rVV10 in VASP. The learned potential PET-MAD ranked its faces and endings, and with D3 chose the arrangement, and but for magnetic metals and some other magnets set the film's thinning and inner displacements and each slab's far face, which DFT holds as they are. r²SCAN+rVV10 in our DFT code (PAW, 480 eV, dipole correction) relaxed up to 6 Å on each side of the interface, and the same atoms of each slab alone, for up to three pairs of endings. The values are those of the pair with the highest work of separation less the cost of its two cuts, which is the potential's less what the bare slabs gain in DFT. Band edges are those of the unstrained bulk crystals in HSE06, plus any spin–orbit shift from r²SCAN in VASP, lined up by the atoms' potentials in each slab's middle, and followed to the interface along any field there.", "check_against_measurements": {"summary": "The valence offsets were compared with published measurements on 103 pairs, whatever face was measured, and the conduction offsets on 40, many of them derived from measured gaps. They were 0.91 and 0.93 eV off (root mean square). Half of the valence offsets were within 0.38 eV, but 19 missed by over 1 eV, and the worst by 3.9 eV. Sorted afterwards, those with a face that is said to be made neutral by a partly filled plane, or with a warning of a field, did no better than predicting no change, and those with a gap of over 6 eV were about 1.2 eV off. The work and the dipole are unchecked. About a fifth of the library was added after this comparison: most of its magnets, ordered alloys and semimetals, every crystal of over 24 atoms, and those with Pr, Nd or a noble gas.", "properties": {"valence offset": {"bar": "missed, with a mean error in a change of 0.92 eV, against a bar of 0.35 and 1.76 for predicting no change", "least_change_taken_as_resolved": "0.95 eV"}, "conduction offset": {"bar": "missed, with a mean error in a change of 0.70 eV, against a bar of 0.35 and 1.42 for predicting no change", "least_change_taken_as_resolved": "0.95 eV"}}}, "known_limit": "Our DFT code often warns that a k-mesh, which is shifted off Γ, lacks the crystal's symmetry. For 107 bulk crystals with that warning, the HSE06 gaps were within 0.1 eV of VASP's. Its effect on the slabs is untested.", "warnings": ["Nothing tests how far the two crystals would react in time, or whether this interface could be grown. Other faces, endings or oxygen contents can give very different values."], "caution": "Some of these results are doubtful; see the notes after them.", "substrate": {"formula": "HgCdO2", "space_group": "C2/m", "lattice_lengths_A": [6.019, 3.463, 6.466], "face": "(11-1)", "cells_in_the_ending": 1, "outer_planes_before_relaxing": "O, HgCd at 0.6 Å, O at 1.1 Å, O at 2.8 Å", "on_the_relaxed_bare_face": "each element's outermost atom lies at a depth of 0.0 Å for O, 0.4 Å for Hg and 0.5 Å for Cd", "hse06_gap_eV": 1.85, "r2scan_rvv10_gap_without_spin_orbit_coupling_eV": 0.79, "spin_orbit_coupling_included": true, "bare_ionisation_energy_eV": 6.23, "bare_electron_affinity_eV": 4.38}, "film": {"formula": "LaCuO2", "space_group": "R-3m", "lattice_lengths_A": [3.832, 3.832, 16.906], "face": "(01-12)", "cells_in_the_ending": 1, "outer_planes_before_relaxing": "O, LaCu at 0.7 Å, O at 1.3 Å", "on_the_relaxed_bare_face": "each element's outermost atom lies at a depth of 0.0 Å for O, 0.5 Å for La and 0.6 Å for Cu", "note": "The lattice lengths are the unstrained crystal's, and the bare levels the strained film's.", "hse06_gap_eV": 3.82, "r2scan_rvv10_gap_without_spin_orbit_coupling_eV": 2.72, "spin_orbit_coupling_included": true, "bare_ionisation_energy_eV": 5.37, "bare_electron_affinity_eV": 1.55}, "fit": "2 cells of LaCuO₂(01-12) on 2 of HgCdO₂(11-1), with [2-201] along [1-10], in 46.1 Å² and 112 atoms; the film is strained by +2.7% and −3.3% in the plane and +0.2% along its normal", "values": {"valence_offset_eV": 0.73, "conduction_offset_eV": 2.69, "work_of_separation_J_per_m2": 0.86, "shortest_distance_across_A": 2.32, "interface_dipole_eV": -0.14, "alignment": "staggered (type II), with the lower conduction edge in HgCdO₂ and the higher valence edge in LaCuO₂"}, "standard_errors": {"valence_offset_eV": 0.2, "conduction_offset_eV": 0.2, "interface_dipole_eV": 0.2}, "definitions": {"valence_offset_eV": "The film's valence edge less the substrate's.", "conduction_offset_eV": "The film's conduction edge less the substrate's.", "work_of_separation_J_per_m2": "The energy to part the interface into two relaxed slabs, with the film still strained.", "shortest_distance_across_A": "The shortest distance between an atom of the substrate and one of the film.", "interface_dipole_eV": "How far joining raises the film's levels against the substrate's, from where a common vacuum level puts them.", "standard_errors": "Rough allowances for tied endings, a field in a slab, charge in r²SCAN's bands or a semimetal's gap on the k-mesh. They aren't statistical, and leave out the method's own error."}, "search": ["the learned potential PET-MAD, with D3's dispersion, relaxed 32 placings, and has a work of separation of 0.95 J/m² for this one", "HgCdO₂ ends, before relaxing and in one cell of its face, in O, HgCd at 0.6 Å, O at 1.1 Å, O at 2.8 Å", "LaCuO₂ ends, before relaxing and in one cell of its face, in O, LaCu at 0.7 Å, O at 1.3 Å"], "other_endings": [], "bonding": "shortest distance across 2.32 Å (O–Cd, the film's atom first); contacts within 1.17 times their covalent radii and 0.7 Å of both atoms' shortest: O–Cd 2.2 per nm² at 2.32 Å, La–O 6.5 per nm² at 2.75–3.01 Å", "structure": {"cell_A": [[-6.944, 0.0, 0.0], [-3.127, -6.635, 0.0], [0.0, 0.0, 51.84]], "symbols": "O Hg Cd O O Hg Cd O O Hg Cd O O Hg Cd O O Hg Cd O O Hg Cd O O Hg Cd O O Hg Cd O O Hg Cd O O Hg Cd O O Hg Cd O O Hg Cd O O Hg Cd O O Hg Cd O O Hg Cd O O Hg Cd O O La Cu O O La Cu O O La Cu O O La Cu O O La Cu O O La Cu O O La Cu O O La Cu O O La Cu O O La Cu O O La Cu O O La Cu O", "substrate_atoms": 64, "positions_from_the_learned_potential_A": [[-4.76, -1.39, 6.51], [-4.56, -6.09, 6.89], [-6.48, -2.68, 7.01], [-4.72, -4.16, 7.32], [-6.47, -2.49, 9.29], [-6.65, -0.59, 9.76], [-4.74, -3.92, 9.68], [-6.48, -5.33, 10.22], [-4.74, -3.57, 11.96], [-4.91, -1.67, 12.52], [-6.47, -4.98, 12.52], [-4.73, -6.4, 13.08], [-6.46, -4.56, 14.79], [-6.63, -2.66, 15.35], [-4.73, -5.98, 15.35], [-6.8, -0.76, 15.92], [-4.72, -5.56, 17.62], [-4.89, -3.65, 18.19], [-6.8, -0.34, 18.19], [-5.06, -1.75, 18.75], [-6.45, -6.55, 20.45], [-6.62, -4.65, 21.02], [-5.05, -1.33, 21.02], [-6.79, -2.75, 21.58], [-5.02, -0.96, 23.36], [-4.86, -5.73, 23.85], [-6.77, -2.4, 23.83], [-5.0, -3.83, 24.37], [-6.73, -2.12, 26.11], [-3.55, -0.25, 26.66], [-5.09, -3.74, 26.61], [-3.18, -5.01, 27.35], [-1.28, -1.39, 6.51], [-8.03, -6.09, 6.89], [-3.01, -2.68, 7.01], [-8.19, -4.16, 7.32], [-3.0, -2.49, 9.29], [-3.17, -0.59, 9.76], [-8.21, -3.92, 9.68], [-3.0, -5.33, 10.22], [-8.21, -3.57, 11.96], [-1.43, -1.67, 12.52], [-3.0, -4.98, 12.52], [-8.2, -6.4, 13.08], [-2.99, -4.56, 14.79], [-3.16, -2.66, 15.35], [-8.2, -5.98, 15.35], [-3.33, -0.76, 15.92], [-8.19, -5.56, 17.62], [-8.36, -3.65, 18.19], [-3.33, -0.34, 18.19], [-1.59, -1.75, 18.75], [-9.92, -6.55, 20.45], [-3.14, -4.65, 21.02], [-1.58, -1.33, 21.02], [-3.32, -2.75, 21.58], [-1.61, -1.0, 23.37], [-8.37, -5.7, 23.85], [-3.33, -2.41, 23.79], [-8.58, -3.79, 24.33], [-3.46, -2.24, 26.82], [-6.91, -0.25, 26.72], [-8.51, -3.46, 26.56], [-6.88, -4.95, 26.93], [-9.62, -5.84, 45.33], [-2.59, -3.59, 44.83], [-0.91, -0.19, 44.73], [-7.32, -4.53, 44.22], [-2.61, -3.59, 42.48], [-2.37, -1.25, 41.82], [-3.95, -4.58, 41.81], [-5.3, -5.57, 41.15], [-2.47, -1.3, 39.38], [-5.39, -5.61, 38.72], [-8.86, -5.6, 38.72], [-5.18, -3.28, 38.07], [-5.54, -5.61, 36.29], [-3.43, -6.6, 35.63], [-6.9, -6.6, 35.63], [-3.22, -4.27, 34.97], [-0.43, -0.03, 33.23], [-3.28, -4.32, 32.56], [-1.79, -0.99, 32.54], [-8.13, -5.33, 31.85], [-3.44, -4.42, 30.25], [-3.31, -2.15, 29.46], [-4.81, -5.47, 29.75], [-6.18, -6.51, 29.33], [-4.58, -2.52, 45.33], [-4.5, -0.28, 44.83], [-5.95, -3.51, 44.73], [-2.29, -1.21, 44.22], [-4.51, -0.27, 42.48], [-7.4, -4.57, 41.82], [-5.86, -1.26, 41.81], [-7.21, -2.25, 41.15], [-7.5, -4.62, 39.38], [-7.3, -2.29, 38.72], [-3.83, -2.29, 38.72], [-3.27, -6.59, 38.07], [-7.45, -2.3, 36.29], [-5.33, -3.28, 35.63], [-1.86, -3.28, 35.63], [-5.13, -0.95, 34.97], [-5.46, -3.35, 33.23], [-5.27, -1.02, 32.49], [-6.77, -4.36, 32.52], [-3.15, -2.0, 31.9], [-5.46, -1.08, 30.1], [-8.24, -5.35, 29.4], [-6.82, -2.08, 29.52], [-8.17, -3.07, 28.9]], "relaxed_positions_A": [[-4.76, -1.39, 6.51], [-4.56, -6.09, 6.89], [-6.48, -2.68, 7.01], [-4.72, -4.16, 7.32], [-6.47, -2.49, 9.29], [-6.65, -0.59, 9.76], [-4.74, -3.92, 9.68], [-6.48, -5.33, 10.22], [-4.74, -3.57, 11.96], [-4.91, -1.67, 12.52], [-6.47, -4.98, 12.52], [-4.73, -6.4, 13.08], [-6.46, -4.56, 14.79], [-6.63, -2.66, 15.35], [-4.73, -5.98, 15.35], [-6.8, -0.76, 15.92], [-4.72, -5.56, 17.62], [-4.89, -3.65, 18.19], [-6.8, -0.34, 18.19], [-5.06, -1.75, 18.75], [-6.45, -6.55, 20.45], [-6.62, -4.65, 21.02], [-5.05, -1.33, 21.02], [-6.79, -2.75, 21.58], [-5.02, -0.95, 23.33], [-4.86, -5.72, 23.83], [-6.77, -2.4, 23.84], [-4.99, -3.82, 24.34], [-6.72, -2.12, 26.07], [-3.55, -0.26, 26.61], [-5.08, -3.74, 26.63], [-3.16, -5.0, 27.33], [-1.28, -1.39, 6.51], [-8.03, -6.09, 6.89], [-3.01, -2.68, 7.01], [-8.19, -4.16, 7.32], [-3.0, -2.49, 9.29], [-3.17, -0.59, 9.76], [-8.21, -3.92, 9.68], [-3.0, -5.33, 10.22], [-8.21, -3.57, 11.96], [-1.43, -1.67, 12.52], [-3.0, -4.98, 12.52], [-8.2, -6.4, 13.08], [-2.99, -4.56, 14.79], [-3.16, -2.66, 15.35], [-8.2, -5.98, 15.35], [-3.33, -0.76, 15.92], [-8.19, -5.56, 17.62], [-8.36, -3.65, 18.19], [-3.33, -0.34, 18.19], [-1.59, -1.75, 18.75], [-9.92, -6.55, 20.45], [-3.14, -4.65, 21.02], [-1.58, -1.33, 21.02], [-3.32, -2.75, 21.58], [-1.61, -0.99, 23.34], [-8.37, -5.69, 23.85], [-3.34, -2.39, 23.82], [-8.58, -3.77, 24.31], [-3.46, -2.25, 26.72], [-6.9, -0.26, 26.73], [-8.51, -3.45, 26.57], [-6.88, -4.94, 26.77], [-9.63, -5.83, 45.34], [-2.6, -3.59, 44.84], [-0.92, -0.18, 44.75], [-7.34, -4.52, 44.23], [-2.62, -3.58, 42.49], [-2.38, -1.24, 41.83], [-3.97, -4.57, 41.82], [-5.31, -5.56, 41.16], [-2.48, -1.3, 39.4], [-5.4, -5.6, 38.74], [-8.88, -5.6, 38.74], [-5.2, -3.27, 38.08], [-5.55, -5.61, 36.3], [-3.44, -6.59, 35.64], [-6.91, -6.59, 35.64], [-3.23, -4.26, 34.99], [-0.44, -0.02, 33.2], [-3.29, -4.3, 32.57], [-1.8, -0.98, 32.53], [-8.12, -5.32, 31.83], [-3.45, -4.42, 30.22], [-3.32, -2.13, 29.47], [-4.81, -5.44, 29.65], [-6.15, -6.5, 29.16], [-4.6, -2.52, 45.34], [-4.51, -0.27, 44.84], [-5.96, -3.5, 44.75], [-2.3, -1.21, 44.23], [-4.53, -0.27, 42.49], [-7.42, -4.56, 41.83], [-5.87, -1.25, 41.82], [-7.22, -2.24, 41.16], [-7.52, -4.61, 39.4], [-7.31, -2.28, 38.74], [-3.84, -2.28, 38.74], [-3.29, -6.59, 38.08], [-7.46, -2.29, 36.3], [-5.35, -3.28, 35.64], [-1.88, -3.27, 35.64], [-5.14, -0.95, 34.99], [-5.46, -3.34, 33.2], [-5.28, -1.01, 32.52], [-6.78, -4.34, 32.51], [-3.14, -1.97, 31.86], [-5.46, -1.05, 30.05], [-8.22, -5.33, 29.43], [-6.8, -2.03, 29.39], [-8.16, -3.03, 28.83]], "largest_force_eV_per_A": 0.026}, "notes_on_the_results": {"warnings": ["In r²SCAN's narrower gaps the two crystals' bands overlap, so charge that passes between them may make the offsets too small."]}, "run_times": ["structure search with the learned potential PET-MAD and D3 (112 atoms): 223 s on 16 vCPUs (AMD EPYC).", "r²SCAN+rVV10 potentials and edges of a bulk crystal in our DFT code, 2 runs (4 atoms): 4 to 9 s each on 16 vCPUs (AMD EPYC, Intel Xeon).", "HSE06 band edges of a bulk crystal in our DFT code, 2 runs (4 atoms): 6 to 7 s each on 16 vCPUs (AMD EPYC).", "r²SCAN+rVV10 relaxation of a slab in our DFT code, 3 runs (48 to 112 atoms): 151 to 916 s each on 16 vCPUs (Intel Xeon).", "r²SCAN+rVV10 single point of a slab in our DFT code, 3 runs (48 to 112 atoms): 55 to 176 s each on 16 vCPUs (Intel Xeon)."]}